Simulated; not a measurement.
{"series": "In clusters on Si(100)-(2×1), with one H on each dimer atom", "what_changes": "the number of atoms", "about": "These values are gathered from the members' own records, and the series may have further members that aren't given here. A pair of members is compared in the methods that have both. The methods disagree on it if two put it in opposite orders, each by more than any stated margin, and it's otherwise too close to tell if one is within that margin. Signs are counted likewise. A percentage is null where the mean size is within the margin. Agreement between methods doesn't show that they're right.", "quantities": [{"quantity": "binding of the last atom, against a lone adatom, in eV", "methods_and_checks": ["Slab DFT in our DFT code, on the lowest flat and heaped clusters that a search with learned potentials and DFT found. Each semilocal method relaxed those, and any hybrid's or VASP's values are single points. A positive binding is a gain. One that breaks or much stretches a bond of the slab counts as reacted, and is used only where no other was found, or where most clusters react. A cluster is heaped if an atom sits on top of others, or stands over 1.2 Å above one and clearly further from the slab, so an upright one counts. Any other is called flat, and can be tilted, puckered or even three-dimensional. Either may be a saddle. This method missed our own marks against measurements. In r²SCAN+rVV10, dimers' binding on metals had a median error of 47% (0.09 eV; always guessing the measured median gives 34%), too strong in 6 of 14, with the right sign in 10 of 11 changes over 0.1 eV. Lone atoms' binding, nearly all on metals, had a median error of 26% (0.53 eV; always guessing the measured median gives 15%), too strong in 21 of 26, with the right sign in 48 of 62 changes over 0.1 eV. Whether the flat cluster of six is the lower gave the observed wetting in 50 of 59 pairs, and wrongly said 'wets' in 9 and 'does not wet' in 0, while guessing that metals alone are wetted gets 50. No nitride, silica or passivated face was among these. The search can miss a form's lowest cluster, and the slab, its mesh or a sheet's cell can be too small. A search of twice the effort from another seed, on 25 random pairs whose surface mostly stays intact, ended over 0.1 eV lower for 8 of 129 structures and as much higher for 1 (by at most 1.2 eV, or 11% of that one's binding against free atoms). It found 6 forms that the first hadn't, and missed 3. With a denser mesh (and a metal one layer thicker) or a wider sheet, the binding per atom of 12 clusters of four against free atoms moved by at most 0.09 eV (2%). Heaped less flat moved by at most 0.11 eV (10% of its mean size), but for one case whose new search missed the lowest heap, by 2.0 eV."], "members": [{"member": "2 atoms", "note": "Its flat form's atoms differ in height by 1.7 Å, so that form isn't a level layer. A reacted structure lies 0.4 eV lower in r²SCAN+rVV10. Its own record lists doubts.", "r²SCAN+rVV10": 0.55, "PBEsol": 0.18, "rev-vdW-DF2": 0.46, "HSE06+D3(BJ)": 0.26}, {"member": "3 atoms", "note": "Its flat form's atoms differ in height by 1.9 Å, so that form isn't a level layer. A reacted structure lies 0.3 eV lower in r²SCAN+rVV10. Its own record lists doubts.", "r²SCAN+rVV10": 0.7, "PBEsol": 0.51, "rev-vdW-DF2": 0.53}, {"member": "4 atoms", "note": "Its flat form's atoms differ in height by 1.8 Å, so that form isn't a level layer. A reacted structure lies 0.3 eV lower in r²SCAN+rVV10. Its own record lists doubts.", "r²SCAN+rVV10": 0.74, "PBEsol": 0.53, "rev-vdW-DF2": 0.68}, {"member": "5 atoms", "note": "Its flat form's atoms differ in height by 1.1 Å, so that form isn't a level layer. A reacted structure lies 0.3 eV lower in r²SCAN+rVV10. Its own record lists doubts.", "r²SCAN+rVV10": 0.69, "PBEsol": 0.46, "rev-vdW-DF2": 0.55}, {"member": "6 atoms", "note": "Its flat form's atoms differ in height by 1.4 Å, so that form isn't a level layer. Its own record lists doubts.", "r²SCAN+rVV10": 1.51, "PBEsol": 1.16, "rev-vdW-DF2": 1.41}], "agreement": {"margin": 0.05, "all methods": {"on_each_member's_sign": {"agree": 5, "disagree": 0}, "on_each_pair's_order": {"agree": 7, "disagree": 0, "too_close_to_tell": 3}}, "PBEsol against r²SCAN+rVV10": {"on_each_member's_sign": {"agree": 5, "disagree": 0}, "on_each_pair's_order": {"agree": 7, "disagree": 0, "too_close_to_tell": 3}, "mean_difference": -0.27, "mean_absolute_difference_as_percent_of_the_mean_size": 32.2, "mean_absolute_difference_in_changes_between_members_as_percent_of_their_mean_size": 25.4}, "rev-vdW-DF2 against r²SCAN+rVV10": {"on_each_member's_sign": {"agree": 5, "disagree": 0}, "on_each_pair's_order": {"agree": 7, "disagree": 0, "too_close_to_tell": 3}, "mean_difference": -0.112, "mean_absolute_difference_as_percent_of_the_mean_size": 13.4, "mean_absolute_difference_in_changes_between_members_as_percent_of_their_mean_size": 13.7}}}, {"quantity": "heaped less flat, for the whole cluster (positive if flat is lower), in eV", "methods_and_checks": ["Slab DFT in our DFT code, on the lowest flat and heaped clusters that a search with learned potentials and DFT found. Each semilocal method relaxed those, and any hybrid's or VASP's values are single points. A positive binding is a gain. One that breaks or much stretches a bond of the slab counts as reacted, and is used only where no other was found, or where most clusters react. A cluster is heaped if an atom sits on top of others, or stands over 1.2 Å above one and clearly further from the slab, so an upright one counts. Any other is called flat, and can be tilted, puckered or even three-dimensional. Either may be a saddle. This method missed our own marks against measurements. In r²SCAN+rVV10, dimers' binding on metals had a median error of 47% (0.09 eV; always guessing the measured median gives 34%), too strong in 6 of 14, with the right sign in 10 of 11 changes over 0.1 eV. Lone atoms' binding, nearly all on metals, had a median error of 26% (0.53 eV; always guessing the measured median gives 15%), too strong in 21 of 26, with the right sign in 48 of 62 changes over 0.1 eV. Whether the flat cluster of six is the lower gave the observed wetting in 50 of 59 pairs, and wrongly said 'wets' in 9 and 'does not wet' in 0, while guessing that metals alone are wetted gets 50. No nitride, silica or passivated face was among these. The search can miss a form's lowest cluster, and the slab, its mesh or a sheet's cell can be too small. A search of twice the effort from another seed, on 25 random pairs whose surface mostly stays intact, ended over 0.1 eV lower for 8 of 129 structures and as much higher for 1 (by at most 1.2 eV, or 11% of that one's binding against free atoms). It found 6 forms that the first hadn't, and missed 3. With a denser mesh (and a metal one layer thicker) or a wider sheet, the binding per atom of 12 clusters of four against free atoms moved by at most 0.09 eV (2%). Heaped less flat moved by at most 0.11 eV (10% of its mean size), but for one case whose new search missed the lowest heap, by 2.0 eV."], "members": [{"member": "3 atoms", "note": "Its flat form's atoms differ in height by 1.9 Å, so that form isn't a level layer. A reacted structure lies 0.3 eV lower in r²SCAN+rVV10. Its own record lists doubts.", "r²SCAN+rVV10": 0.62, "PBEsol": 0.85, "rev-vdW-DF2": 0.59}, {"member": "4 atoms", "note": "Its flat form's atoms differ in height by 1.8 Å, so that form isn't a level layer. A reacted structure lies 0.3 eV lower in r²SCAN+rVV10. Its own record lists doubts.", "r²SCAN+rVV10": 0.23, "PBEsol": 0.31, "rev-vdW-DF2": 0.19, "HSE06+D3(BJ)": 0.29}, {"member": "5 atoms", "note": "Its flat form's atoms differ in height by 1.1 Å, so that form isn't a level layer. A reacted structure lies 0.3 eV lower in r²SCAN+rVV10. Its own record lists doubts.", "r²SCAN+rVV10": -0.07, "PBEsol": 0.14}, {"member": "6 atoms", "note": "Its flat form's atoms differ in height by 1.4 Å, so that form isn't a level layer. Its own record lists doubts.", "r²SCAN+rVV10": -0.88, "rev-vdW-DF2": -0.81, "HSE06+D3(BJ)": -0.74}], "agreement": {"margin": 0.05, "all methods": {"on_each_member's_sign": {"agree": 3, "disagree": 1}, "on_each_pair's_order": {"agree": 5, "disagree": 0}}, "PBEsol against r²SCAN+rVV10": {"on_each_member's_sign": {"agree": 2, "disagree": 1}, "on_each_pair's_order": {"agree": 3, "disagree": 0}, "mean_difference": 0.173, "mean_absolute_difference_as_percent_of_the_mean_size": 56.5, "mean_absolute_difference_in_changes_between_members_as_percent_of_their_mean_size": 21.7}, "rev-vdW-DF2 against r²SCAN+rVV10": {"on_each_member's_sign": {"agree": 3, "disagree": 0}, "on_each_pair's_order": {"agree": 3, "disagree": 0}, "mean_difference": 0.0, "mean_absolute_difference_as_percent_of_the_mean_size": 8.1, "mean_absolute_difference_in_changes_between_members_as_percent_of_their_mean_size": 7.3}, "HSE06+D3(BJ) against r²SCAN+rVV10": {"on_each_member's_sign": {"agree": 2, "disagree": 0}, "on_each_pair's_order": {"agree": 1, "disagree": 0}, "mean_difference": 0.1, "mean_absolute_difference_as_percent_of_the_mean_size": 18.0, "mean_absolute_difference_in_changes_between_members_as_percent_of_their_mean_size": 7.2}}}]}